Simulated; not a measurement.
{"property": "nucleation of a metal on a surface: a small cluster, flat against heaped", "metal": "Au", "atoms": 3, "substrate": "bare β-Si₃N₄(0001)", "series": ["Au clusters on bare β-Si₃N₄(0001), by the number of atoms", "Clusters of 3 atoms on bare β-Si₃N₄(0001), by the metal", "Clusters of 3 Au atoms, by the substrate"], "slab": "The slab was cut from the bulk crystal, with five atomic planes. Its lowest layers are held at the bulk's places, and their cut bonds are capped with H. Its top was annealed with the learned potential PET-MAD-S 1.6, and r²SCAN+rVV10 then chose among several forms. Its cell has 123 atoms. This is the cleaved face, whose threefold Si and twofold N atoms have states in the gap. The crystal's own narrow channels run straight through the slab, to its held back. So a structure in which the slab's atoms have moved far can count some of that gain as binding.", "method": "Plane-wave PAW DFT, with a dipole correction, a 2×2 k-mesh and 0.03 eV of Gaussian smearing, from which the energies are extrapolated to none. r²SCAN+rVV10 (cutoff 510 eV) chose the structures. PBEsol (510 eV) and rev-vdW-DF2 (510 eV) relaxed those again wherever they give a value, with no wider search. All are on r²SCAN+rVV10's lattice. In the DFT code each final energy had a search for lower electronic states with collinear spins, which doesn't try every magnetic order. There is no spin–orbit, zero-point or thermal term, and no vibrations were calculated. The free atom is in each method's lowest state, which needn't be the real atom's.", "search": "The learned potentials PET-MAD-S v1.6.0 and PET-OMat-S v1.0.0 (with D3) and a third one relaxed 370 random, grown and altered starts, and any that split or came within 4.3 Å of its periodic image was dropped. r²SCAN+rVV10 at 450 eV on a 1×1 k-mesh shifted off Γ began to relax 13 of their low structures, and went on with 5, of which 4 had the full settings. A potential also chose some of the relaxations' steps, but every structure here ends on DFT's own forces (at most 0.06 eV/Å, or 0.08 in the other relaxed methods). In PBEsol the lone adatom is a lower one, at another site or spin than the one that is printed, from a separate search for its diffusion in the same cell. The clusters had no such search, so that is left out of the agreement on the binding's sign.", "definitions": "A cluster is heaped if an atom sits on top of others, or stands over 1.2 Å above one and clearly further from the slab, so an upright one counts. Any other is called flat, and can be tilted, puckered or even three-dimensional. Either may be a saddle. One under which a bond of the slab has parted counts apart, as reacted. Reactions, alloying and defects weren't searched for. But for their difference, the energies are of the lower of flat and heaped, and a positive binding is a gain.", "known_errors": "This method missed our own marks against measurements. In r²SCAN+rVV10, dimers' binding on metals had a median error of 47% (0.09 eV; always guessing the measured median gives 34%), too strong in 6 of 14, with the right sign in 10 of 11 changes over 0.1 eV. Lone atoms' binding, nearly all on metals, had a median error of 26% (0.53 eV; always guessing the measured median gives 15%), too strong in 21 of 26, with the right sign in 48 of 62 changes over 0.1 eV. Whether the flat cluster of six is the lower gave the observed wetting in 50 of 59 pairs, and wrongly said 'wets' in 9 and 'does not wet' in 0, while guessing that metals alone are wetted gets 50. No nitride, silica or passivated face was among these. A search of twice the effort from another seed, on 25 random pairs of this sort, ended over 0.1 eV lower for 8 of 129 structures and as much higher for 1 (by at most 1.2 eV, or 11% of that one's binding against free atoms). It found 6 forms that the first hadn't, and missed 3. With a denser mesh (and a metal one layer thicker) or a wider sheet, the binding per atom of 12 clusters of four against free atoms moved by at most 0.09 eV (2%). Heaped less flat moved by at most 0.11 eV (10% of its mean size), but for one case whose new search missed the lowest heap, by 2.0 eV.", "note": "Its flat form's atoms differ in height by 0.8 Å, so that form isn't a level layer.", "energies_eV": {"heaped less flat, for the whole cluster (positive if flat is lower)": {"r²SCAN+rVV10": 0.85, "PBEsol": 0.8, "rev-vdW-DF2": 0.73}, "binding per atom, against lone adatoms": {"r²SCAN+rVV10": 0.62, "PBEsol": 0.5, "rev-vdW-DF2": 0.59}, "binding of the last atom, against a lone adatom": {"r²SCAN+rVV10": 0.87, "PBEsol": 0.66, "rev-vdW-DF2": 0.78}, "energy per atom over the bulk metal": {"r²SCAN+rVV10": 0.41, "PBEsol": 0.38, "rev-vdW-DF2": 0.3}, "binding per atom, against free atoms": {"r²SCAN+rVV10": 3.41, "PBEsol": 3.35, "rev-vdW-DF2": 3.07}}, "agreement_on_the_sign": {"heaped less flat, for the whole cluster (positive if flat is lower)": "all 3 methods agree", "binding per atom, against lone adatoms": "all 2 methods agree"}, "structures_in_r²SCAN+rVV10": {"surface_cell_ang": [[13.16, 0.0], [-6.58, 11.4]], "flat": {"shape": "planar", "raised_atoms": 0, "distances_between_neighbours_ang": [2.67, 2.79, 3.48], "each_atom's_nearest_in_the_slab_ang": ["N 2.11, Si 2.40", "Si 2.31", "N 2.15, Si 2.33"], "heights_over_the_clean_slab's_highest_atom_but_H_ang": [0.79, 1.63, 1.22], "largest_move_of_a_slab_atom_but_H_ang": 0.33, "bader_charge_e": -0.67, "atoms'_Hirshfeld_moments_muB": [0.0, 0.0, 0.5], "moment_of_the_cell_muB": 1.0, "highest_filled_and_lowest_empty_level_on_the_mesh_from_the_vacuum_eV": [-5.49, -4.69], "binding_within_the_cluster_lifted_off_and_frozen_eV": 3.57, "binding_of_that_frozen_cluster_to_the_slab_eV": 6.65, "distance_to_its_periodic_image_ang": 9.8, "atoms_from_its_middle_ang": ["Au -1.05 0.83 -0.42", "Au -0.65 -1.67 0.42", "Au 1.71 0.85 0.00"], "nearest_slab_atoms_ang": ["N -0.69 2.64 -1.43", "N 1.82 -0.69 -1.49", "Si 0.72 -1.97 -1.42", "Si 1.00 2.51 -1.47", "Si -3.12 0.42 -1.57", "N -2.64 -1.15 -1.52", "Si 2.26 0.15 -2.91", "N -2.72 1.38 -2.94", "N 1.54 1.75 -2.93", "Si -1.65 2.76 -2.87", "N -0.24 -2.04 -2.88", "N 1.72 -3.44 -1.22"]}, "heaped": {"shape": "planar", "raised_atoms": 1, "distances_between_neighbours_ang": [2.51, 2.78, 3.14], "each_atom's_nearest_in_the_slab_ang": ["Si 3.23", "N 2.08, Si 2.37", "N 2.18, Si 2.35"], "heights_over_the_clean_slab's_highest_atom_but_H_ang": [2.91, 1.24, 1.3], "largest_move_of_a_slab_atom_but_H_ang": 0.35, "bader_charge_e": -0.4, "atoms'_Hirshfeld_moments_muB": [0.0, 0.0, 0.5], "moment_of_the_cell_muB": 1.0, "highest_filled_and_lowest_empty_level_on_the_mesh_from_the_vacuum_eV": [-5.3, -4.44], "binding_within_the_cluster_lifted_off_and_frozen_eV": 3.76, "binding_of_that_frozen_cluster_to_the_slab_eV": 5.61, "distance_to_its_periodic_image_ang": 10.2, "atoms_from_its_middle_ang": ["Au 0.43 0.80 1.09", "Au 1.28 -0.87 -0.58", "Au -1.71 0.07 -0.51"], "nearest_slab_atoms_ang": ["N 1.69 -2.28 -2.05", "N -0.71 1.16 -2.11", "Si -3.01 -1.17 -2.03", "Si 0.93 0.92 -2.10", "N 1.51 0.12 -3.53", "Si 2.22 -1.46 -3.50", "Si -1.69 1.13 -3.51", "N -2.70 -0.27 -3.53", "N -2.44 -2.70 -2.06", "Si 0.85 -3.68 -2.29"]}}, "lone_adatom": {"binding_against_the_free_atom_eV": {"r²SCAN+rVV10": 2.78, "PBEsol": 2.85, "rev-vdW-DF2": 2.47}, "in_r²SCAN+rVV10": {"each_atom's_nearest_in_the_slab_ang": ["N 2.17, Si 2.33"], "heights_over_the_clean_slab's_highest_atom_but_H_ang": [1.24], "largest_move_of_a_slab_atom_but_H_ang": 0.28, "bader_charge_e": -0.19, "atoms'_Hirshfeld_moments_muB": [0.6], "moment_of_the_cell_muB": 1.0, "highest_filled_and_lowest_empty_level_on_the_mesh_from_the_vacuum_eV": [-5.78, -4.74]}}, "free_atom's_unpaired_electrons": {"r²SCAN+rVV10": 1.0, "PBEsol": 1.0, "rev-vdW-DF2": 1.0, "HSE06+D3(BJ)": 1.0}, "bulk_metal_cohesive_energy_eV": {"r²SCAN+rVV10": 3.82, "PBEsol": 3.73, "rev-vdW-DF2": 3.37}, "clean_slab_in_r²SCAN+rVV10": {"band_edges_from_the_vacuum_on_a_3x3_mesh_through_Gamma_eV": [-6.19, -3.34]}, "other_runs": "Those of the lone adatom, the clean slab and the other references are in this pair's record of two atoms, and each smaller cluster's in its own.", "run_times": ["relaxations with a learned potential, and not DFT, 4 runs (126 atoms): 1 to 17 s each on one shared H100.", "search for a cluster's structures on the learned potential PET-MAD-S v1.6.0 (126 atoms): 756 s on 8 vCPUs (AMD EPYC).", "search for a cluster's structures on the learned potential PET-OMat-S v1.0.0 (126 atoms): 565 s on 8 vCPUs (AMD EPYC).", "r²SCAN+rVV10 points of a first look at a cluster, in the DFT code, 7 runs (126 atoms): 89 to 298 s each on 8 vCPUs (AMD EPYC, Intel Xeon).", "r²SCAN+rVV10 points of a first look at a cluster (first steps chosen on PET-MAD-S v1.6.0, corrected to them), in the DFT code, 2 runs (126 atoms): 166 to 309 s each on 8 vCPUs (AMD EPYC).", "r²SCAN+rVV10 points of a first look at a cluster (first steps chosen on PET-OMat-S v1.0.0, corrected to them), in the DFT code, 4 runs (126 atoms): 94 to 257 s each on 8 vCPUs (AMD EPYC, Intel Xeon).", "r²SCAN+rVV10 points that relax a cluster, in the DFT code, 2 runs (126 atoms): 74 to 258 s each on 8 vCPUs (AMD EPYC, Intel Xeon).", "r²SCAN+rVV10 points that relax a cluster (first steps chosen on PET-OMat-S v1.0.0, corrected to them), in the DFT code, 3 runs (126 atoms): 91 to 159 s each on 8 vCPUs (AMD EPYC, Intel Xeon).", "r²SCAN+rVV10 points that relax a cluster, with the search for lower states, in the DFT code, 2 runs (126 atoms): 515 to 534 s each on 16 vCPUs (Intel Xeon).", "r²SCAN+rVV10 points that relax a cluster, with the search for lower states (first steps chosen on PET-OMat-S v1.0.0, corrected to them), in the DFT code, 2 runs (126 atoms): 373 to 767 s each on 16 vCPUs (AMD EPYC, AMD EPYC 9755).", "PBEsol points that relax a cluster, with the search for lower states, in the DFT code, 2 runs (126 atoms): 523 to 528 s each on 16 vCPUs (AMD EPYC 9755, Intel Xeon).", "rev-vdW-DF2 points that relax a cluster, with the search for lower states, in the DFT code, 2 runs (126 atoms): 205 to 553 s each on 16 vCPUs (AMD EPYC, Intel Xeon).", "r²SCAN+rVV10 single points of a cluster lifted off its slab, with the search for lower states, in the DFT code, 2 runs (3 atoms): 83 to 134 s each on 8 vCPUs (AMD EPYC 9755, Intel Xeon)."]}